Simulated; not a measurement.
{"formula": "Ta4Pt3S16", "space_group": "C2/m", "property": "orbital make-up of the electronic states", "method": {"name": "r²SCAN+rVV10, with Löwdin's projections of the states", "program": "our DFT code", "known_error": "In our tests on 61 crystals, our DFT code and VASP agreed within 0.05 eV on a centre and 1 point on a share nine times in ten, but another choice of orbitals often changes a share by 10 to 60% of itself, and typically moves a centre by 0.1 eV, or by 0.3 for an early metal's d and 0.7 for a metal's p."}, "notes": ["Our DFT code projects the states on free atoms' orbitals, made orthogonal by Löwdin's method, and our own script averages over energy, so counts and shares are approximate.", "A shell's centre is the mean energy of the middle 80% of its filled states, over all its element's atoms, and its marks are the means around their 10% and 90% points. Its count includes its share of the bonds, so a formally empty shell has one too.", "Energies are from the Fermi level, and states are counted down to −12 eV, or −17 for Ta 5d and S 3p. A shell may have gaps between its marks, so its centre is a mean and needn't be a level. Weight in a distant band can pull a mark far out, and the centre too.", "Densities of states are of both spins, and are converged to about 5%, except beside narrow peaks and in dips. Those at the Fermi level are averaged over about 0.1 eV, so beside a steep edge they take in its tail.", "The rest of the states lies in shells that aren't named, such as most elements' outer s, or in no orbital, as between the atoms. Most metals' empty p shells aren't projected on, so their neighbours' counts and shares take in part of that weight.", "These states are calculated without spin–orbit coupling, which would split Pt 5d and Ta 5d."], "caution": "The crystal's structure or ground state is in some doubt; see the notes after the results.", "structure": {"cell": {"a": 19.341, "b": 3.43, "c": 15.545, "beta": 120.3}, "sites": [["Pt", "2a", 0, 0, 0], ["Pt", "4i", 0.165, 0, 0.7024], ["Ta", "4i", 0.2851, 0, 0.4193], ["Ta", "4i", 0.4209, 0, 0.1511], ["S", "4i", 0.0161, 0, 0.265], ["S", "4i", 0.11, 0, 0.5231], ["S", "4i", 0.1163, 0, 0.9852], ["S", "4i", 0.1838, 0, 0.8664], ["S", "4i", 0.2307, 0, 0.2461], ["S", "4i", 0.3135, 0, 0.6008], ["S", "4i", 0.4284, 0, 0.32], ["S", "4i", 0.4577, 0, 0.8781]], "relaxed_in": "r²SCAN+rVV10", "starting_structure": "a guess, made by putting other elements into a known structure and scaling its cell"}, "values": {"filled_shells": {"Pt 5d": {"electrons_per_atom": 8.2, "centre_eV": -4.69, "lower_mark_eV": -6.7, "upper_mark_eV": -2.0}, "Ta 5d": {"electrons_per_atom": 3.6, "centre_eV": null, "lower_mark_eV": null, "upper_mark_eV": -1.7}, "S 3p": {"electrons_per_atom": 4.4, "centre_eV": -3.7, "lower_mark_eV": -6.6, "upper_mark_eV": -1.3}}, "states_at_the_fermi_level_per_eV_per_atom": 0.096, "mean_states_per_eV_per_atom_in_ranges_from_the_fermi_level": {"−1.5 to 0 eV": 0.34, "−0.3 to 0 eV": 0.15, "0 to 0.3 eV": 0.11, "0 to 1.5 eV": 0.36}, "shares_at_the_fermi_level_percent": {"S 3p": 54, "Ta 5d": 35, "Pt 5d": 4, "the rest": 7}, "states_at_the_fermi_level_per_eV_per_atom_of_its_element": {"Pt 5d": 0.03, "Ta 5d": 0.19, "S 3p": 0.074}}, "ground_state": {"method": "r²SCAN+rVV10", "program": "our DFT code", "energy_above_hull_meV_per_atom": 38, "magnetic_order": "none"}, "notes_on_the_results": {"notes": ["Part of Ta 5d lies far down, among the s bands, which pull its lower mark down to −11.4 eV, and can pull its centre too, which comes out at −4.52 eV, so neither is given as a value.", "Within 1.5 eV of the Fermi level the density of states, per eV and atom and averaged over about 0.1 eV, is highest (0.77) at +1.25 eV. Within 1.5 eV of the Fermi level it is lowest (0.095) at +0.05 eV.", "The remaining notes are on the crystal's structure and ground state.", "The ground state's bands, in r²SCAN+rVV10, touch or overlap only slightly, and that functional can close a real gap."]}, "run_times": {"this_property": ["Our DFT code, r²SCAN+rVV10 single point with density of states (23 atoms, 11×11×11 k-mesh, 20×20×20 k-mesh for the density of states): 14 min on 16 vCPUs (AMD EPYC)."]}}